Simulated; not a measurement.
{"formula": "SrTl2Po2", "space_group": "R-3m", "property": "band gap", "method": {"name": "HSE06, without phonons or spin–orbit coupling, but for the values that name the coupling", "program": "dft", "known_error": "In our tests on 56 compounds of Tl, Pb or Bi, HSE06 without spin–orbit coupling missed the measured gap by 0.5 eV on average, and was usually too wide."}, "notes": ["HSE06's band edges were sought on its k-mesh, at points where the ground state's bands lie at or near their edges, and where its own levels pointed to a narrower gap. So a place that symmetry doesn't fix is usually taken from those bands, and is only rough.", "The change that spin–orbit coupling makes to the gap is from HSE06 made self-consistent with it.", "The gap with the coupling is the one to compare with measurement.", "In our tests on 16 gaps under 4 eV, HSE06 with the coupling was 0.2 eV narrower than measured on average, and it can be 1 eV narrower in an ionic crystal.", "Coordinates of k are in the reciprocal axes of the conventional cell.", "The remaining notes are on the crystal's structure and ground state.", "Nearly all the compounds of Po from which the hull is built are copies of like elements' compounds, so a missing competing phase is likelier than usual.", "The ground state's two gaps alone don't show whether spin–orbit coupling has inverted the bands."], "caution": "Some of these results are doubtful; see the notes after them.", "values": {"band_gap_eV": 1.33, "gap_type": "indirect", "valence_top_at": "Γ", "conduction_bottom_at": "near k = (0.42, 0, 1)", "least_direct_gap_eV": 1.75, "least_direct_gap_at": "Γ", "band_gap_with_spin_orbit_eV": 0.75, "least_direct_gap_with_spin_orbit_eV": 0.82}, "structure": {"cell": {"a": 4.832, "c": 28.005}, "sites": [["Sr", "3a", 0, 0, 0], ["Tl", "6c", 0, 0, 0.201], ["Po", "6c", 0, 0, 0.4037]], "relaxed_in": "r²SCAN+rVV10", "starting_structure": "a guess, made by putting other elements into another crystal's structure, with its cell estimated from like compounds, by learned potentials and a fit to DFT's volumes"}, "ground_state": {"method": "r²SCAN+rVV10", "program": "dft", "energy_above_hull_meV_per_atom": 20, "band_gap_eV": 1.19, "band_gap_with_spin_orbit_eV": 0.66, "magnetic_order": "none"}, "notes_on_the_results": {"notes": ["In so narrow a gap the coupling may have inverted the bands, which this calculation doesn't check."]}, "run_times": {"this_property": ["HSE06 single point with band energies (5 atoms, 100 k-points, bands at 5 k-points): 36 s on 16 vCPUs (Intel Xeon).", "HSE06+SOC single point with band energies (5 atoms, 100 k-points, bands at 1 k-point): 3.2 min on 16 vCPUs (Intel Xeon).", "Together these used 61 vCPU-minutes."]}}